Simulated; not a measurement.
{"title": "Diffusion of Ag through ordered TiAlN₂, as an interstitial", "series": ["Ag in conducting nitrides, between the sites", "Guests in ordered TiAlN₂, between the sites"], "method": "Plane-wave PAW DFT in our DFT code, in a neutral periodic cell of the ideal crystal, of fixed size, at 0 K, with no zero-point energy or spin–orbit coupling. The learned potential PET-OMat-S 1.0 proposed starting structures, and gives none of the values. r²SCAN relaxed them with quicker settings: a 2×2×2 k-mesh, a smearing of 0.2 eV, coarser grids, larger cores for a host's late metals, and plane waves that fade out around 390 eV. r²SCAN's energies are single points at those structures, on a 6×6×6 mesh (interpolated from a coarser one) with that cutoff at 510 eV and a search for lower electronic and magnetic states, and are extrapolated from a smearing of 0.1 eV to none. PBEsol, RPBE and optB86b-vdW gave single points on the coarse mesh, with spin only where r²SCAN has moments and with those structures stretched to each one's own lattice, and take r²SCAN's correction for the mesh. HSE06 did likewise at r²SCAN's lattice, for r²SCAN's lowest form and highest saddle alone, though a hybrid on so coarse a mesh is unreliable in a conductor.", "search": "The potential found 14 forms and tried 54 paths between them. r²SCAN then made 18 relaxations, screened the saddles that could matter by single points, and made 2 climbing-image elastic bands, from bent starts. No saddle's vibrations were calculated. The search lets the guest push out a host atom that stays near, but adds no other defect to the ideal crystal. This is diffusion through the perfect lattice, while in a real film grain boundaries are often much faster.", "definitions": "The migration barrier is the highest saddle of the lowest path found on which the guest can travel without end, over the defect's lowest form. The highest saddle over the guest's own element is the solution energy plus the barrier. The guest comes from face-centred cubic Ag. A relaxation volume is by how much the defect would swell the crystal at a fixed shape (which the bulk modulus also assumes), and directions are on the conventional cell's three axes.", "known_errors": "Interstitials' barriers in compounds haven't been checked against measurements. In tests, a final mesh 1.6 times as dense moved 9 barriers by 0.01 eV on average (0.4% of their size, and 0.03 eV at most), and 21 vacancies' formation energies by 0.03 eV on average (1.4% of their size, and 0.13 eV at most). Cells of twice the size moved 14 barriers by 0.09 eV on average (3.0% of their size, and 0.39 eV at most), and 12 vacancies' formation energies by 0.07 eV on average (2.3% of their size, and 0.29 eV at most). VASP in our DFT code's place moved 7 barriers by 0.01 eV on average (0.3% of their size, and 0.02 eV at most), and 4 vacancies' formation energies by 0.01 eV on average (0.3% of their size, and 0.02 eV at most). The search can miss a lower path or form. Of 53 routes that a test searched again, twice as hard and with other potentials, 4 ended with a saddle or a resting form over 0.1 eV lower, and 2 with one that much higher, by up to 23% of the barrier. ", "host": {"name": "ordered TiAlN₂", "structure": "rock salt with its two metals in the γ-LiFeO₂ order, as a model of the random alloy", "space_group": "I4_1/amd (141)", "r²SCAN lattice constants, Å": [4.155, 4.155, 8.316], "r²SCAN bulk modulus, GPa": 278, "supercell": "128 sites, at least 11.75 Å from their images", "formation energy, eV per atom": {"r²SCAN": -1.56, "PBEsol": -1.51, "RPBE": -1.14, "optB86b-vdW": -1.54}, "r²SCAN mean Bader charges, e": {"Ti": 1.85, "Al": 2.54, "N": -2.19}}, "values": {"migration barrier, eV": {"r²SCAN": 1.38, "PBEsol": 1.31, "RPBE": 1.3, "optB86b-vdW": 1.33, "HSE06": 1.41}, "solution energy, eV": {"r²SCAN": 12.06, "PBEsol": 11.56, "RPBE": 11.16, "optB86b-vdW": 11.5}, "highest saddle over the guest's own element, eV": {"r²SCAN": 13.45, "PBEsol": 12.87, "RPBE": 12.47, "optB86b-vdW": 12.83}, "directions": "That barrier is for travel in all three dimensions.", "agreement": "r²SCAN, PBEsol, RPBE and optB86b-vdW put the migration barrier from 1.30 to 1.38 eV, a spread of 6% of r²SCAN's value."}, "rates": {"about": "Each is log₁₀ of a rate in s⁻¹, as ν exp(−E/kT) with that functional's energy. ν is 3.5 THz, the frequency in a sine-shaped well of the limiting hop's r²SCAN height, length and mass. That leaves out the entropy and the number of equivalent hops, which can add two or more decades, and an error of 0.1 eV is 0.75 decades at 400 °C.", "one interstitial's passages over the highest saddle": {"100 °C": {"r²SCAN": -6.2, "PBEsol": -5.2, "RPBE": -5.1, "optB86b-vdW": -5.4}, "400 °C": {"r²SCAN": 2.2, "PBEsol": 2.7, "RPBE": 2.8, "optB86b-vdW": 2.6}, "800 °C": {"r²SCAN": 6.0, "PBEsol": 6.4, "RPBE": 6.4, "optB86b-vdW": 6.3}}}, "the lowest form, in r²SCAN": {"form": "The guest lies off the sites, 1.49 Å from the nearest.", "guest's nearest atoms' distances, Å": {"N": [1.96, 1.96, 2.28, 2.29], "Al": [2.2, 2.2], "Ti": [2.4, 2.4]}, "guest's Bader charge, e": -0.13, "guest's Bader volume, Å³": 13.5, "guest's moment, μB": 0.0, "relaxation volume, Å³": 28.0, "atoms around the guest (x y z from it, Å)": "N -1.42 -0.55 1.24; N 1.41 -0.55 -1.24; Al 1.49 -0.79 1.40; Al -1.50 -0.78 -1.40; N 1.07 1.63 1.18; N -1.07 1.63 -1.19; Ti -1.19 1.69 1.23; Ti 1.18 1.69 -1.23; Ti 1.07 -2.55 -1.05; Ti -1.07 -2.55 1.04; N 1.07 -2.61 1.17; N -1.08 -2.61 -1.18; N 1.04 -0.52 3.13; N -1.05 -0.52 -3.13; Ti -1.09 -0.51 3.19; N 3.24 -0.52 0.94; Ti 1.08 -0.51 -3.20; N -3.24 -0.52 -0.95; Al 3.25 -0.52 -1.06; Al -3.26 -0.52 1.06"}, "the highest saddle, in r²SCAN": {"on a hop in which": "the guest moves 2.22 Å", "guest's nearest atoms' distances, Å": {"N": [1.95, 1.96, 2.33, 2.33], "Al": [2.05], "Ti": [2.24]}, "guest's Bader charge, e": 0.09, "guest's Bader volume, Å³": 12.4, "guest's moment, μB": 0.0, "relaxation volume, Å³": 27.4, "atoms around the guest (x y z from it, Å)": "N 0.99 -1.68 0.14; N -1.68 0.99 -0.15; Al 1.45 1.46 0.00; Ti -1.59 -1.57 0.00; N 0.88 0.95 1.94; N 0.94 0.89 -1.94; Ti 0.85 -1.31 -2.11; Ti -1.32 0.85 2.10; Al 0.84 -1.43 2.08; Al -1.43 0.85 -2.09; N -1.30 -1.29 2.15; N -1.30 -1.29 -2.15; Ti 2.93 -1.31 0.01; N 3.10 0.83 -0.11; Ti -1.32 2.94 -0.01; N 0.82 3.11 0.10"}, "path": {"about": "Energies here are r²SCAN's with the quicker settings, over form A, which is the lowest with the final ones. These hops can be repeated without end, and each round advances the guest by 2.08 Å along [0 0 1] on average.", "forms": {"A": {"energy, eV": 0.0, "form": "The guest lies off the sites, 1.49 Å from the nearest."}}, "hops": [{"from": "A", "to": "A", "in which": "the guest moves 2.22 Å", "top, eV": 1.38}]}, "run_times": ["r²SCAN relaxation of the perfect supercell, in our DFT code (128 atoms): 61 s on 16 vCPUs (AMD EPYC).", "r²SCAN single points at the full cutoff, on the fine mesh with a search for lower electronic states, and on the coarse mesh, in our DFT code, 4 runs (128 to 129 atoms): 960 to 1,731 s each on 16 vCPUs (AMD EPYC, Intel Xeon).", "single points in PBEsol, RPBE, optB86b-vdW, in our DFT code, 2 runs (128 to 129 atoms): 77 to 439 s each on 8 vCPUs (AMD EPYC).", "relaxations of a reference crystal or molecule in each functional, in our DFT code, 10 runs (2 to 8 atoms): 4 to 107 s each on 8 vCPUs (AMD EPYC).", "a search for forms and paths with the learned potential PET-OMat-S 1.0, which only proposes structures (129 atoms): 1,578 s on 8 vCPUs (AMD EPYC).", "a stretch of the search for the lowest path, which is many r²SCAN relaxations and elastic bands, in our DFT code (129 atoms): 1,435 s on 16 vCPUs (AMD EPYC).", "single points in HSE06, in our DFT code (129 atoms): 39 s on one H200."]}